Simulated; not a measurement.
{"subject": "Diffusion of N along the Σ9 (221)[1-10] symmetric tilt boundary of Ir (fcc)", "series": ["Solutes and the host's own atoms diffusing along the Σ9 (221)[1-10] symmetric tilt boundary of Ir (fcc), in which the moving element changes", "Diffusion of N along grain boundaries of Ir (fcc), in which the boundary changes", "Diffusion of N along the Σ9 (221)[1-10] symmetric tilt boundary of metals, in which the host changes"], "method": "Plane-wave PAW r²SCAN, at a cutoff of 570 eV, with no spin–orbit coupling, zero-point energy, tunnelling or entropy. The periodic cell has 152 sites and one defect, 9.8 Å from its images. Its size is fixed, as are the atoms at its second boundary, 12.5 Å away. The perfect crystal's cell has 108 sites, and meshes that are about as dense. A learned potential proposed the defect's forms and the hops between them, some of several atoms at once, within about 4.5 Å of the boundary. An optimiser of ours then relaxed on r²SCAN's forces the forms that might be lowest, and the forms and saddles of the lowest routes, aiming at 0.03 eV/Å, on 4 k-points and with a Gaussian smearing of 0.25 eV. Those runs had no spin. Hops in which atoms pass from site to site in a ring round the cell were left out. Each relaxed hop was traced from end to end, in steps that move no atom by more than about 1 Å, so a short one may have no points but its ends and its top. No frequencies were calculated. Each energy is a single point on 28 k-points, with a search for lower electronic states, extrapolated from a smearing of 0.15 eV. There the program solves a few k-points and interpolates to the rest, and the search's trials take a coarser mesh. The other methods are such single points on r²SCAN's deciding structures, on 28 k-points, scaled to their own volume of Ir: PBEsol (480 eV, lengths × 0.9959) and RPBE (480 eV, lengths × 1.011). Lengths, charges and moments are r²SCAN's. A route is a chain of hops that carries N on without end, at least partly along the named direction, and its migration barrier is its highest point over that defect's lowest form. Each activation energy counts from the lowest state in its own cell, so where the boundary binds the mover it can have a higher one than the crystal and still carry more. An activation energy adds the cost of forming that defect from the lowest state of N in the same cell, with the host's atoms taken from or given to the perfect crystal. N was made to travel only as an interstitial.", "known_errors": "In random cases without a gap, a second search, twice as hard and on another potential, changed the easiest direction's value by 0.03 eV on average (2% of the mean value), and by over 0.1 eV in 4 of 32, and the other direction's by 0.02 eV on average (1% of the mean value), and by over 0.1 eV in 3 of 32. In tests, mostly of metals' grain boundaries, a new search in a cell of about twice the area changed the easiest direction's value by 0.15 eV on average (8% of the mean value), and by over 0.1 eV in 7 of 12, and the other direction's by 0.13 eV on average (6% of the mean value), and by over 0.1 eV in 3 of 11. One ordered boundary or interface at 0 K isn't a real one, which is more disordered and has many routes.", "lab_check": "This sort missed its lab check, of activation energies in metals. Differences between guests in one metal were off by 0.41 eV, or 148% of their measured size. Differences between metals' self-diffusion were off by 0.50 eV, or 54% of their measured size. Most guests' measurements are of the triple product, which includes segregation, and were compared with the route's top over the guest in the perfect crystal. The median of three of our higher-energy boundaries stood for a polycrystal. Each was taken in its easiest direction, though a real polycrystal needs the harder ones too.", "clean_boundary": {"method": "r²SCAN", "crystal": "fcc", "sigma": 9, "disorientation_deg": 38.94, "energy_J_m2": 1.286, "excess_volume_A": 0.3, "work_of_separation_J_m2": 4.45, "roomiest_hole_radius_A": 2.12, "roomiest_hole_radius_in_the_bulk_A": 1.92, "repeat_in_coincidence_cells": 1, "found_by": "A search of 1,811 trials on interatomic potentials, ranked by the learned PET-MAD, varied the grains' slide, the boundary's number of atoms and its repeat, at the crystal's composition. r²SCAN relaxed the lowest candidates, and this is the lowest of those that ended soundly, or the simplest that ties with it."}, "in_the_perfect_crystal": [{"defect": "N on a site", "searched": {"PET-MAD": {"starts": 5, "forms": 1}, "r²SCAN": {"forms": 1}}, "forms": [{"form": "A", "N": {"neighbours_A": {"Ir": [1.96, 1.96, 1.96]}, "next_atom_beyond_those_A": 2.94, "Voronoi_volume_A3": 13.2, "from_the_nearest_Ir_site_A": 1.08, "Bader_charge_e": -0.76}, "over_the_lowest_form_eV": {"r²SCAN": 0.0}}], "lowest_form_over_the_lowest_state_of_N_here_eV": {"r²SCAN": 0.93, "PBEsol": 0.96, "RPBE": 0.81}}, {"defect": "N as an interstitial", "searched": {"PET-MAD": {"starts": 23, "forms": 2, "paths": 8}, "r²SCAN": {"forms": 2, "paths": 1}}, "forms": [{"form": "A", "N": {"neighbours_A": {"Ir": [1.9, 1.9, 1.9, 1.9]}, "next_atom_beyond_those_A": 3.2, "Voronoi_volume_A3": 10.3, "Bader_charge_e": -0.93}, "over_the_lowest_form_eV": {"r²SCAN": 0.0}}, {"form": "B", "N": {"neighbours_A": {"Ir": [2.04, 2.04, 2.04, 2.04, 2.04, 2.04]}, "next_atom_beyond_those_A": 3.37, "Voronoi_volume_A3": 8.5, "Bader_charge_e": -1.0}, "over_the_lowest_form_eV": {"r²SCAN": 1.35}}], "lowest_form_over_the_lowest_state_of_N_here_eV": {"r²SCAN": 0.0, "PBEsol": 0.0, "RPBE": 0.0}, "main_hops": [{"hop": 1, "between_forms": ["A", "B"], "atoms_that_move_A": [["N", 1.67]], "N_at_the_top": {"neighbours_A": {"Ir": [1.84, 1.84, 1.89]}, "next_atom_beyond_those_A": 2.37, "Voronoi_volume_A3": 9.4, "Bader_charge_e": -0.89}, "top_over_its_two_ends_eV": {"r²SCAN": [2.26, 0.91]}, "top_over_the_lowest_form_eV": {"r²SCAN": 2.26}}], "lowest_route_in_any_direction": {"hops_in_a_repeat": 2, "repeat_A": 2.72, "highest_hop": 1, "migration_barrier_eV": {"r²SCAN": 2.26, "PBEsol": 2.1, "RPBE": 2.01}}}], "at_the_boundary": [{"defect": "N on a site", "searched": {"PET-MAD": {"starts": 23, "forms": 13}, "r²SCAN": {"forms": 1}}, "forms": [{"form": "A", "N": {"height_A": 0.95, "neighbours_A": {"Ir": [1.99, 1.99, 1.99, 2.04]}, "next_atom_beyond_those_A": 3.09, "Voronoi_volume_A3": 13.2, "from_the_nearest_Ir_site_A": 1.82, "Bader_charge_e": -0.85}, "over_the_lowest_form_eV": {"r²SCAN": 0.0}}], "lowest_form_over_the_lowest_state_of_N_here_eV": {"r²SCAN": 0.35, "PBEsol": 0.5, "RPBE": 0.31}}, {"defect": "N as an interstitial", "searched": {"PET-MAD": {"starts": 71, "forms": 26, "paths": 389}, "r²SCAN": {"forms": 13, "paths": 18, "further_tops_looked_at": 13}}, "forms": [{"form": "A", "N": {"height_A": 0.97, "neighbours_A": {"Ir": [2.03, 2.04, 2.04, 2.06, 2.09]}, "next_atom_beyond_those_A": 3.1, "Voronoi_volume_A3": 10.9, "Bader_charge_e": -0.9}, "over_the_lowest_form_eV": {"r²SCAN": 0.0}}, {"form": "B", "N": {"height_A": 0.05, "neighbours_A": {"Ir": [1.89, 1.94, 1.94, 1.95]}, "next_atom_beyond_those_A": 3.21, "Voronoi_volume_A3": 11.5, "Bader_charge_e": -0.88}, "over_the_lowest_form_eV": {"r²SCAN": 0.24}}, {"form": "C", "N": {"height_A": 0.42, "neighbours_A": {"Ir": [2.0, 2.03, 2.03, 2.16, 2.16]}, "next_atom_beyond_those_A": 2.87, "Voronoi_volume_A3": 10.5, "Bader_charge_e": -0.91}, "over_the_lowest_form_eV": {"r²SCAN": 0.44}}, {"form": "D", "N": {"height_A": 0.22, "neighbours_A": {"Ir": [2.01, 2.01, 2.03, 2.11]}, "next_atom_beyond_those_A": 2.63, "Voronoi_volume_A3": 10.6, "Bader_charge_e": -0.86}, "over_the_lowest_form_eV": {"r²SCAN": 0.57}}, {"form": "E", "N": {"height_A": 0.53, "neighbours_A": {"Ir": [1.95, 1.96, 1.96, 2.03, 2.03]}, "next_atom_beyond_those_A": 3.04, "Voronoi_volume_A3": 9.9, "Bader_charge_e": -0.99}, "over_the_lowest_form_eV": {"r²SCAN": 0.72}}], "lowest_form_over_the_lowest_state_of_N_here_eV": {"r²SCAN": 0.0, "PBEsol": 0.0, "RPBE": 0.0}, "main_hops": [{"hop": 1, "between_forms": ["A", "D"], "atoms_that_move_A": [["N", 1.6]], "N_at_the_top": {"height_A": 0.66, "neighbours_A": {"Ir": [1.94, 1.95, 2.0]}, "next_atom_beyond_those_A": 2.39, "Voronoi_volume_A3": 11.1, "Bader_charge_e": -0.84}, "top_over_its_two_ends_eV": {"r²SCAN": [0.69, 0.12]}, "top_over_the_lowest_form_eV": {"r²SCAN": 0.69}}, {"hop": 2, "between_forms": ["D", "C"], "atoms_that_move_A": [["N", 0.87]], "N_at_the_top": {"height_A": 0.28, "neighbours_A": {"Ir": [2.02, 2.02, 2.06, 2.38, 2.38, 2.41]}, "next_atom_beyond_those_A": 2.8, "Voronoi_volume_A3": 10.7, "Bader_charge_e": -0.86}, "top_over_its_two_ends_eV": {"r²SCAN": [0.23, 0.36]}, "top_over_the_lowest_form_eV": {"r²SCAN": 0.8}}, {"hop": 3, "between_forms": ["B", "D"], "atoms_that_move_A": [["N", 1.66]], "N_at_the_top": {"height_A": 0.33, "neighbours_A": {"Ir": [1.89, 1.89, 1.95]}, "next_atom_beyond_those_A": 2.49, "Voronoi_volume_A3": 11.3, "Bader_charge_e": -0.84}, "top_over_its_two_ends_eV": {"r²SCAN": [0.81, 0.48]}, "top_over_the_lowest_form_eV": {"r²SCAN": 1.05}}, {"hop": 4, "between_forms": ["C", "E"], "atoms_that_move_A": [["N", 1.05]], "N_at_the_top": {"height_A": 0.04, "neighbours_A": {"Ir": [1.99, 1.99, 2.01, 2.01, 2.34, 2.46]}, "next_atom_beyond_those_A": 3.05, "Voronoi_volume_A3": 10.2, "Bader_charge_e": -0.95}, "top_over_its_two_ends_eV": {"r²SCAN": [0.76, 0.48]}, "top_over_the_lowest_form_eV": {"r²SCAN": 1.2}}, {"hop": 5, "between_forms": ["B", "E"], "atoms_that_move_A": [["N", 1.94]], "N_at_the_top": {"height_A": 0.26, "neighbours_A": {"Ir": [1.84, 1.84, 1.84]}, "next_atom_beyond_those_A": 2.52, "Voronoi_volume_A3": 10.9, "Bader_charge_e": -0.89}, "top_over_its_two_ends_eV": {"r²SCAN": [1.62, 1.15]}, "top_over_the_lowest_form_eV": {"r²SCAN": 1.87}}], "lowest_route_along_[1-10]": {"hops_in_a_repeat": 2, "repeat_A": {"[1-10]": 2.72, "[11-4]": 0.0}, "highest_hop": 1, "migration_barrier_eV": {"r²SCAN": 0.69, "PBEsol": 0.66, "RPBE": 0.61}}, "lowest_route_along_[11-4]": {"hops_in_a_repeat": 8, "repeat_A": {"[1-10]": 2.72, "[11-4]": 8.16}, "highest_hop": 5, "migration_barrier_eV": {"r²SCAN": 1.87, "PBEsol": 2.08, "RPBE": 1.68}}}], "result": {"in the perfect crystal": {"carried_in_r²SCAN_by": "N as an interstitial", "activation_energy_eV": {"r²SCAN": 2.26, "PBEsol": 2.1, "RPBE": 2.01}}, "along [1-10]": {"carried_in_r²SCAN_by": "N as an interstitial", "activation_energy_eV": {"r²SCAN": 0.69, "PBEsol": 0.66, "RPBE": 0.61}}, "along [11-4]": {"carried_in_r²SCAN_by": "N as an interstitial", "activation_energy_eV": {"r²SCAN": 1.87, "PBEsol": 2.08, "RPBE": 1.68}}, "segregation_energy_eV_negative_if_bound": {"r²SCAN": -1.14, "PBEsol": -1.39, "RPBE": -1.08}, "easiest_top_over_the_lowest_state_in_the_perfect_crystal_eV": {"r²SCAN": -0.45, "PBEsol": -0.73, "RPBE": -0.47}, "easiest_direction_less_the_perfect_crystal_eV": {"r²SCAN": -1.57, "PBEsol": -1.44, "RPBE": -1.4}, "agreement": "The methods agree on the sign. In r²SCAN, PBEsol and RPBE the activation energy is lower along the boundary. They span 0.17 eV, or 11% of the largest.", "with_the_segregation_energy_counted": {"about": "That difference plus the segregation energy is the change in the activation energy of the flux of N, while it's dilute and in equilibrium with the perfect crystal. A strongly bound one soon fills its sites, and then gains less.", "easiest_direction_less_the_perfect_crystal_eV": {"r²SCAN": -2.71, "PBEsol": -2.83, "RPBE": -2.47}, "agreement": "The methods agree on the sign. In r²SCAN, PBEsol and RPBE that flux has a lower activation energy along the boundary. They span 0.36 eV, or 13% of the largest."}, "log10_rates": {"about": "The common logarithm of (kT/h) exp(−E/kT), per second, with that activation energy as E. The prefactor is assumed, and entropies and correlation are left out, so it may be off by a few powers of ten.", "at_100_C": {"easiest direction": {"r²SCAN": 3.6, "PBEsol": 4.0, "RPBE": 4.7, "spread": 1.1}, "perfect crystal": {"r²SCAN": -17.6, "PBEsol": -15.5, "RPBE": -14.3, "spread": 3.3}}, "at_400_C": {"easiest direction": {"r²SCAN": 8.0, "PBEsol": 8.2, "RPBE": 8.6, "spread": 0.6}, "perfect crystal": {"r²SCAN": -3.8, "PBEsol": -2.6, "RPBE": -1.9, "spread": 1.9}}}}, "structures": {"of": "N as an interstitial, at the boundary, relaxed in r²SCAN", "cell_A": [[5.4376, 8.1564, 0.0], [-5.4376, 8.1564, 0.0], [0.0, 0.0, 24.9579]], "boundary_at_z_A": 12.48, "symbols": "Ir Ir Ir Ir Ir Ir Ir Ir Ir Ir Ir Ir Ir Ir Ir Ir Ir Ir Ir Ir Ir Ir Ir Ir Ir Ir Ir Ir Ir Ir Ir Ir Ir Ir Ir Ir Ir Ir Ir Ir Ir Ir Ir Ir Ir Ir Ir Ir Ir Ir Ir Ir Ir Ir Ir Ir Ir Ir Ir Ir Ir Ir Ir Ir Ir Ir Ir Ir Ir Ir Ir Ir Ir Ir Ir Ir Ir Ir Ir Ir Ir Ir Ir Ir Ir Ir Ir Ir Ir Ir Ir Ir Ir Ir Ir Ir Ir Ir Ir Ir Ir Ir Ir Ir Ir Ir Ir Ir Ir Ir Ir Ir Ir Ir Ir Ir Ir Ir Ir Ir Ir Ir Ir Ir Ir Ir Ir Ir Ir Ir Ir Ir Ir Ir Ir Ir Ir Ir Ir Ir Ir Ir Ir Ir Ir Ir Ir Ir Ir Ir Ir Ir N", "lowest_form_A": [[-0.68, 14.33, 0.55], [-2.04, 8.36, 1.16], [-0.68, 10.69, 1.72], [-2.04, 14.77, 23.24], [-0.68, 12.43, 23.79], [-2.04, 10.25, 24.41], [2.04, 6.18, 0.55], [0.68, 0.2, 1.16], [2.04, 2.53, 1.72], [0.68, 6.61, 23.24], [2.04, 4.28, 23.79], [0.68, 2.1, 24.41], [2.04, 14.33, 0.55], [0.68, 8.36, 1.16], [2.04, 10.69, 1.72], [0.68, 14.77, 23.24], [2.04, 12.43, 23.79], [0.68, 10.25, 24.41], [4.76, 14.33, 0.55], [3.4, 8.36, 1.16], [4.76, 10.69, 1.72], [3.4, 14.77, 23.24], [4.76, 12.43, 23.79], [3.4, 10.25, 24.41], [-2.04, 12.91, 2.4], [-0.68, 15.18, 3.05], [-2.04, 9.29, 3.67], [-0.68, 11.54, 4.3], [-2.04, 13.81, 4.96], [-0.68, 16.1, 5.6], [-2.04, 10.18, 6.24], [-0.68, 12.44, 6.86], [-2.04, 14.71, 7.49], [-0.68, 8.82, 8.18], [-2.04, 11.08, 8.78], [-0.68, 13.38, 9.41], [-1.99, 15.62, 10.09], [-0.71, 9.7, 10.76], [-2.03, 11.99, 11.28], [-0.66, 14.17, 11.96], [-2.04, 10.14, 13.04], [-0.67, 16.12, 13.65], [-2.03, 13.8, 14.24], [-0.68, 11.57, 14.9], [-2.04, 9.3, 15.55], [-0.68, 15.18, 16.17], [-2.04, 12.92, 16.8], [-0.68, 10.65, 17.46], [-2.04, 8.37, 18.1], [-0.68, 14.28, 18.73], [-2.04, 12.03, 19.36], [-0.68, 9.75, 19.99], [-2.04, 15.64, 20.66], [-0.68, 13.38, 21.28], [-2.04, 11.1, 21.91], [-0.68, 8.84, 22.56], [0.68, 4.76, 2.4], [2.04, 7.02, 3.05], [0.68, 1.14, 3.67], [2.04, 3.39, 4.3], [0.68, 5.66, 4.96], [2.04, 7.94, 5.59], [0.68, 2.02, 6.24], [2.04, 4.27, 6.86], [0.69, 6.55, 7.49], [2.04, 0.67, 8.17], [0.68, 2.92, 8.78], [2.04, 5.16, 9.39], [0.64, 7.46, 10.09], [2.04, 1.52, 10.77], [0.66, 3.84, 11.28], [2.04, 5.89, 12.01], [0.68, 1.99, 13.04], [2.04, 7.99, 13.59], [0.66, 5.64, 14.24], [2.04, 3.4, 14.9], [0.68, 1.14, 15.55], [2.04, 7.03, 16.16], [0.68, 4.77, 16.8], [2.04, 2.5, 17.46], [0.68, 0.21, 18.1], [2.04, 6.12, 18.74], [0.68, 3.87, 19.36], [2.04, 1.59, 19.99], [0.68, 7.48, 20.66], [2.04, 5.22, 21.28], [0.68, 2.95, 21.91], [2.04, 0.68, 22.56], [0.68, 12.91, 2.4], [2.04, 15.18, 3.05], [0.68, 9.29, 3.67], [2.04, 11.55, 4.3], [0.68, 13.82, 4.97], [2.04, 16.1, 5.6], [0.68, 10.19, 6.23], [2.04, 12.44, 6.87], [0.68, 14.72, 7.49], [2.04, 8.83, 8.12], [0.68, 11.09, 8.78], [2.04, 13.36, 9.41], [0.69, 15.62, 10.08], [2.04, 9.77, 10.74], [0.68, 12.02, 11.28], [2.04, 14.2, 11.94], [0.66, 10.2, 13.05], [2.04, 16.12, 13.65], [0.68, 13.8, 14.23], [2.04, 11.56, 14.9], [0.68, 9.3, 15.54], [2.04, 15.18, 16.17], [0.68, 12.92, 16.8], [2.04, 10.65, 17.46], [0.68, 8.37, 18.09], [2.04, 14.28, 18.73], [0.68, 12.03, 19.36], [2.04, 9.75, 19.99], [0.68, 15.64, 20.66], [2.04, 13.38, 21.28], [0.68, 11.1, 21.9], [2.04, 8.84, 22.56], [3.4, 12.91, 2.4], [4.76, 15.18, 3.05], [3.4, 9.29, 3.67], [4.76, 11.54, 4.3], [3.4, 13.82, 4.97], [4.76, 16.1, 5.6], [3.4, 10.19, 6.23], [4.76, 12.44, 6.86], [3.4, 14.72, 7.49], [4.75, 8.82, 8.18], [3.4, 11.09, 8.78], [4.76, 13.38, 9.42], [3.39, 15.62, 10.08], [4.79, 9.7, 10.76], [3.4, 12.02, 11.28], [4.74, 14.17, 11.96], [3.42, 10.2, 13.05], [4.75, 16.12, 13.65], [3.39, 13.8, 14.23], [4.76, 11.57, 14.9], [3.4, 9.3, 15.54], [4.76, 15.18, 16.17], [3.4, 12.93, 16.8], [4.76, 10.65, 17.46], [3.4, 8.37, 18.09], [4.76, 14.28, 18.73], [3.4, 12.03, 19.36], [4.76, 9.75, 19.99], [3.4, 15.64, 20.66], [4.76, 13.38, 21.28], [3.4, 11.1, 21.9], [4.76, 8.84, 22.56], [2.04, 7.89, 11.51]], "top_of_the_easiest_route_A": [[-0.68, 14.33, 0.55], [-2.04, 8.36, 1.16], [-0.68, 10.69, 1.72], [-2.04, 14.77, 23.24], [-0.68, 12.43, 23.79], [-2.04, 10.25, 24.41], [2.04, 6.18, 0.55], [0.68, 0.2, 1.16], [2.04, 2.53, 1.72], [0.68, 6.61, 23.24], [2.04, 4.28, 23.79], [0.68, 2.1, 24.41], [2.04, 14.33, 0.55], [0.68, 8.36, 1.16], [2.04, 10.69, 1.72], [0.68, 14.77, 23.24], [2.04, 12.43, 23.79], [0.68, 10.25, 24.41], [4.76, 14.33, 0.55], [3.4, 8.36, 1.16], [4.76, 10.69, 1.72], [3.4, 14.77, 23.24], [4.76, 12.43, 23.79], [3.4, 10.25, 24.41], [-2.04, 12.91, 2.39], [-0.68, 15.18, 3.05], [-2.04, 9.3, 3.67], [-0.68, 11.55, 4.3], [-2.04, 13.82, 4.96], [-0.67, 16.1, 5.59], [-2.03, 10.19, 6.24], [-0.67, 12.44, 6.86], [-2.03, 14.72, 7.48], [-0.67, 8.82, 8.18], [-2.04, 11.1, 8.77], [-0.67, 13.37, 9.41], [-1.98, 15.6, 10.02], [-0.74, 9.76, 10.7], [-2.03, 12.01, 11.3], [-0.68, 14.2, 11.94], [-2.06, 10.12, 13.03], [-0.69, 16.11, 13.65], [-2.04, 13.79, 14.23], [-0.69, 11.55, 14.87], [-2.06, 9.29, 15.56], [-0.69, 15.17, 16.17], [-2.05, 12.91, 16.79], [-0.69, 10.64, 17.46], [-2.05, 8.36, 18.1], [-0.69, 14.27, 18.73], [-2.05, 12.02, 19.36], [-0.69, 9.74, 19.99], [-2.04, 15.63, 20.66], [-0.68, 13.37, 21.29], [-2.04, 11.1, 21.91], [-0.68, 8.84, 22.56], [0.68, 4.76, 2.4], [2.04, 7.02, 3.05], [0.68, 1.14, 3.67], [2.05, 3.39, 4.3], [0.68, 5.66, 4.95], [2.04, 7.95, 5.59], [0.69, 2.04, 6.23], [2.04, 4.29, 6.86], [0.69, 6.57, 7.5], [2.04, 0.68, 8.17], [0.68, 2.94, 8.78], [2.05, 5.2, 9.4], [0.66, 7.48, 10.17], [2.03, 1.55, 10.75], [0.68, 3.86, 11.29], [2.07, 5.96, 11.96], [0.68, 1.98, 13.03], [2.03, 7.95, 13.65], [0.66, 5.62, 14.23], [2.03, 3.39, 14.89], [0.67, 1.13, 15.55], [2.03, 7.01, 16.18], [0.67, 4.75, 16.79], [2.03, 2.49, 17.47], [0.67, 0.2, 18.09], [2.03, 6.11, 18.75], [0.67, 3.87, 19.36], [2.03, 1.58, 19.99], [0.67, 7.47, 20.66], [2.03, 5.22, 21.29], [0.68, 2.94, 21.91], [2.04, 0.68, 22.56], [0.68, 12.91, 2.4], [2.04, 15.18, 3.05], [0.68, 9.3, 3.68], [2.04, 11.55, 4.3], [0.68, 13.82, 4.97], [2.04, 16.11, 5.6], [0.68, 10.2, 6.23], [2.05, 12.45, 6.87], [0.69, 14.72, 7.49], [2.06, 8.83, 8.13], [0.69, 11.1, 8.78], [2.04, 13.37, 9.41], [0.69, 15.63, 10.08], [2.09, 9.75, 10.72], [0.67, 12.05, 11.3], [2.04, 14.21, 11.94], [0.63, 10.16, 13.03], [2.02, 16.11, 13.66], [0.67, 13.78, 14.22], [2.02, 11.54, 14.89], [0.66, 9.29, 15.57], [2.02, 15.17, 16.17], [0.67, 12.91, 16.79], [2.03, 10.64, 17.46], [0.67, 8.36, 18.09], [2.03, 14.27, 18.73], [0.67, 12.02, 19.36], [2.03, 9.74, 19.99], [0.67, 15.63, 20.66], [2.03, 13.37, 21.28], [0.68, 11.1, 21.9], [2.04, 8.84, 22.56], [3.4, 12.91, 2.4], [4.76, 15.18, 3.05], [3.4, 9.3, 3.67], [4.76, 11.55, 4.3], [3.4, 13.83, 4.97], [4.76, 16.1, 5.6], [3.41, 10.2, 6.24], [4.78, 12.46, 6.85], [3.41, 14.73, 7.5], [4.77, 8.84, 8.16], [3.42, 11.1, 8.78], [4.77, 13.39, 9.42], [3.38, 15.63, 10.08], [4.78, 9.7, 10.74], [3.4, 12.02, 11.28], [4.73, 14.17, 11.96], [3.42, 10.17, 13.05], [4.7, 16.08, 13.71], [3.38, 13.77, 14.22], [4.75, 11.55, 14.9], [3.38, 9.28, 15.55], [4.74, 15.17, 16.18], [3.39, 12.91, 16.8], [4.75, 10.64, 17.47], [3.39, 8.36, 18.09], [4.75, 14.27, 18.73], [3.39, 12.02, 19.36], [4.75, 9.74, 19.99], [3.39, 15.63, 20.66], [4.75, 13.37, 21.29], [3.4, 11.1, 21.9], [4.76, 8.84, 22.56], [1.47, 8.28, 11.81]]}, "run_times": ["search for forms and paths on the learned potential PET-MAD, 18 runs (108 to 153 atoms): 2 to 1,474 s each on 8 vCPUs (AMD EPYC, Intel Xeon).", "search for forms and paths on the learned potential PET-MAD (153 atoms): 3,575 s on 16 vCPUs (AMD EPYC).", "r²SCAN relaxations of forms, paths and saddles in the DFT code, 41 runs (152 to 153 atoms): 108 to 2,260 s each on 16 vCPUs (AMD EPYC, AMD EPYC 9755, Intel Xeon, Intel Xeon 6975P-C, Intel Xeon Platinum 8488C).", "r²SCAN single point, with a search for lower electronic states, in the DFT code (152 atoms): 1,871 s on 16 vCPUs (Intel Xeon).", "PBEsol stresses of the perfect crystal, for its lattice, in the DFT code (1 atoms): 5 s on 16 vCPUs (AMD EPYC).", "PBEsol single point, with a search for lower electronic states, in the DFT code, 8 runs (108 to 153 atoms): 26 to 34 s each on one H100.", "RPBE stresses of the perfect crystal, for its lattice, in the DFT code (1 atoms): 5 s on 16 vCPUs (AMD EPYC).", "RPBE single point, with a search for lower electronic states, in the DFT code, 8 runs (108 to 153 atoms): 23 to 36 s each on one H100.", "r²SCAN single point, with a search for lower electronic states, in the DFT code, 14 runs (108 to 153 atoms): 39 to 65 s each on one H100.", "r²SCAN single point, with a search for lower electronic states, in the DFT code, 2 runs (108 to 152 atoms): 49 to 52 s each on one H200.", "r²SCAN relaxations of forms, paths and saddles in the DFT code, 4 runs (108 to 109 atoms): 293 to 2,140 s each on 8 vCPUs (AMD EPYC, Intel Xeon).", "PBEsol single point, with a search for lower electronic states, in the DFT code (108 atoms): 20 s on one H200.", "RPBE single point, with a search for lower electronic states, in the DFT code (108 atoms): 27 s on one H200."]}